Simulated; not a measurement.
{"series": "Adsorption of OHx on W(110), with half a layer of O in threefold hollows (2×1)", "what_changes": "the number of H", "about": "These values are gathered from the members' own records, and the series may have further members that aren't given here. A pair of members is compared in the methods that have both. The methods disagree on it if two put it in opposite orders, each by more than any stated margin, and it's otherwise too close to tell if one is within that margin. Signs are counted likewise. A percentage is null where the mean size is within the margin. Agreement between methods doesn't show that they're right.", "quantities": [{"quantity": "adsorption energy, in eV", "methods_and_checks": ["Plane-wave PAW DFT, with one adsorbate in a periodic slab's cell. A learned potential proposed the poses, r²SCAN+rVV10 relaxed the best, and the other functionals took its lowest structure, which they relaxed again on metals and left as it was elsewhere, so another form may be lower in them. Each value is for the lowest structure found in which the adsorbate stays whole, counted from the clean slab and the free adsorbate, and is negative for binding. A member that reacted in every start, or in effect in its lowest structure, is missing. Reactions weren't searched for and no barrier was calculated, so a member with no remark on a lower product may be only metastable too. Members can also differ in their cell, as each one's coverage shows, and unlike surfaces in their slab's thickness and in how fully they're ended."], "members": [{"member": "O", "note": "0.9 per nm²; O bonded to the surface's W at 2.04 Å, with 2 W–O bonds of the slab opened; its class is unchecked against measurements", "r²SCAN+rVV10": -6.87, "rev-vdW-DF2": -6.96, "vdW-DF2": -6.35, "RPBE": -6.3}, {"member": "OH", "note": "0.9 per nm²; O bonded to the surface's W at 2.10 Å; its class is unchecked against measurements", "r²SCAN+rVV10": -4.27, "rev-vdW-DF2": -4.27, "vdW-DF2": -3.75, "RPBE": -3.58}, {"member": "H2O", "note": "0.9 per nm²; O bonded to the surface's W at 2.29 Å; its class is unchecked against measurements", "r²SCAN+rVV10": -0.74, "rev-vdW-DF2": -0.63, "vdW-DF2": -0.49, "RPBE": -0.18}], "agreement": {"margin": 0.05, "all methods": {"on_each_member's_sign": {"agree": 3, "disagree": 0}, "on_each_pair's_order": {"agree": 3, "disagree": 0}}, "rev-vdW-DF2 against r²SCAN+rVV10": {"on_each_member's_sign": {"agree": 3, "disagree": 0}, "on_each_pair's_order": {"agree": 3, "disagree": 0}, "mean_difference": 0.00667, "mean_absolute_difference_as_percent_of_the_mean_size": 1.7, "mean_absolute_difference_in_changes_between_members_as_percent_of_their_mean_size": 3.3}, "vdW-DF2 against r²SCAN+rVV10": {"on_each_member's_sign": {"agree": 3, "disagree": 0}, "on_each_pair's_order": {"agree": 3, "disagree": 0}, "mean_difference": 0.43, "mean_absolute_difference_as_percent_of_the_mean_size": 10.9, "mean_absolute_difference_in_changes_between_members_as_percent_of_their_mean_size": 4.4}, "RPBE against r²SCAN+rVV10": {"on_each_member's_sign": {"agree": 3, "disagree": 0}, "on_each_pair's_order": {"agree": 3, "disagree": 0}, "mean_difference": 0.607, "mean_absolute_difference_as_percent_of_the_mean_size": 15.3, "mean_absolute_difference_in_changes_between_members_as_percent_of_their_mean_size": 2.1}}}]}